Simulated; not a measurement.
{"subject": "Segregation of Pd to the Σ7 (321)[-111] symmetric tilt boundary of Mo (bcc)", "series": ["Guests at the Σ7 (321)[-111] symmetric tilt boundary of Mo (bcc), in which the guest changes", "Pd at the grain boundaries of Mo (bcc), in which the boundary changes", "Pd at the Σ7 (321)[-111] symmetric tilt boundary of bcc metals, in which the host changes"], "method": "Plane-wave PAW r²SCAN, at a cutoff of 450 eV, with no spin–orbit coupling, zero-point energy or entropy. The periodic cell has 150 sites and one guest for every 0.93 nm² of the boundary, 9.3 Å from its images. Its size is fixed, and its second boundary, whose atoms are held, is 12.9 Å away. The learned potential PET-MAD proposed forms at the boundary from 24 starts. r²SCAN relaxed 6 of those forms, mostly the likeliest to be lowest. The perfect crystal, in a cell of 128 sites, was searched likewise. The starts had the guest both on sites and in holes, and an atom that it replaces goes to the perfect crystal. A guest beside a vacancy wasn't tried, and a large one may lie lower there. Relaxations ran to 0.015 eV/Å, looser than the program's default, on 4 k-points with a Gaussian smearing of 0.25 eV. Each energy is a single point on 26 k-points, at a smearing of 0.15 eV, with a search for lower electronic states, extrapolated to no smearing. In those the program solves a few k-points and interpolates to the rest, which isn't its default, and the search's trials take a coarser mesh. The other cells' meshes are about as dense. The other methods are such single points on r²SCAN's lowest structures, scaled to their own volume of Mo: PBEsol (360 eV, lengths × 0.9932) and RPBE (360 eV, lengths × 1.008). Neighbours are an element's atoms up to 1.25 times as far as its nearest. A segregation energy is a form's energy less that of the guest's lowest form in the perfect crystal, so a negative one means that the boundary binds it. Whether the guest would dissolve or precipitate isn't tested.", "known_errors": "In our tests on 14 cases in metals, twice the area moved the lowest segregation energy by 0.04 eV on average (6% of the mean size, and at most 0.20 eV), and the change in the work of separation by 0.05 eV on average (5% of the mean size, and at most 0.39 eV). Harder searches on other potentials found a form over 0.05 eV lower, in the bulk or at the boundary, in none of 40 random cases, and on the faces in 1 of 40.", "lab_check": "This sort missed its lab check, of segregation energies in metals. Differences between guests' enthalpies in one metal were off by 0.43 eV, or 139% of their measured size. The median of three of our higher-energy boundaries stood for a polycrystal. Ours is the lowest site's energy at 0 K, while a measurement is made hot, and averages over many sites.", "clean_boundary": {"method": "r²SCAN", "crystal": "bcc", "sigma": 7, "disorientation_deg": 38.21, "energy_J_m2": 1.988, "excess_volume_A": 0.24, "work_of_separation_J_m2": 4.53, "roomiest_hole_radius_A": 2.08, "roomiest_hole_radius_in_the_bulk_A": 1.76, "repeat_in_coincidence_cells": 1, "found_by": "A search of 2,444 trials on interatomic potentials, ranked by the learned PET-MAD, varied the grains' slide, the boundary's number of atoms and its repeat, at the crystal's composition. r²SCAN relaxed the lowest candidates, and this is the lowest of those that ended soundly, or the simplest that ties with it."}, "in_the_perfect_crystal": [{"form": "in place of Mo", "r²SCAN": {"site_without_the_guest": {"neighbours": "14 Mo at a mean 2.91 Å", "Voronoi_volume_A3": 15.6}, "guest_to_neighbours_A": {"Mo": [2.78, 2.78, 2.78, 2.78, 2.78, 2.78, 2.78, 2.78, 3.1, 3.1, 3.1, 3.1, 3.1, 3.11]}, "guest_Voronoi_volume_A3": 16.1, "largest_move_of_the_host_A": 0.05, "guest_Bader_charge_e": -0.88}}], "at_the_boundary": [{"form": "in place of Mo, 0.5 Å from the plane (the tightest site)", "such_places_per_nm2": 5.38, "r²SCAN": {"site_without_the_guest": {"neighbours": "11 Mo at a mean 2.80 Å", "Voronoi_volume_A3": 15.5}, "guest_to_neighbours_A": {"Mo": [2.54, 2.59, 2.68, 2.76, 2.78, 2.78, 2.8, 2.88, 2.97, 3.0, 3.02, 3.11]}, "guest_Voronoi_volume_A3": 15.6, "largest_move_of_the_host_A": 0.15, "guest_Bader_charge_e": -1.0, "segregation_energy_eV": -1.12}}, {"form": "in place of Mo, 0.8 Å from the plane", "such_places_per_nm2": 5.38, "r²SCAN": {"site_without_the_guest": {"neighbours": "13 Mo at a mean 2.92 Å", "Voronoi_volume_A3": 16.4}, "guest_to_neighbours_A": {"Mo": [2.68, 2.74, 2.77, 2.82, 2.84, 2.84, 2.86, 2.87, 3.05, 3.07, 3.07, 3.11]}, "guest_Voronoi_volume_A3": 16.8, "largest_move_of_the_host_A": 0.13, "guest_Bader_charge_e": -0.88, "segregation_energy_eV": -0.81}}, {"form": "in place of Mo, 1.8 Å from the plane", "such_places_per_nm2": 5.38, "r²SCAN": {"site_without_the_guest": {"neighbours": "11 Mo at a mean 2.80 Å", "Voronoi_volume_A3": 15.7}, "guest_to_neighbours_A": {"Mo": [2.59, 2.6, 2.7, 2.73, 2.73, 2.76, 2.81, 2.83, 2.97, 2.97, 3.0]}, "guest_Voronoi_volume_A3": 15.7, "largest_move_of_the_host_A": 0.13, "guest_Bader_charge_e": -0.97, "segregation_energy_eV": -0.81}}, {"form": "in place of Mo, 2.0 Å from the plane", "such_places_per_nm2": 5.38, "r²SCAN": {"site_without_the_guest": {"neighbours": "13 Mo at a mean 2.88 Å", "Voronoi_volume_A3": 15.7}, "guest_to_neighbours_A": {"Mo": [2.65, 2.72, 2.74, 2.76, 2.82, 2.82, 2.9, 2.92, 2.93, 2.95, 2.99, 3.16]}, "guest_Voronoi_volume_A3": 16.3, "largest_move_of_the_host_A": 0.47, "guest_Bader_charge_e": -0.87, "segregation_energy_eV": -0.68}}, {"form": "in place of Mo, 0.9 Å from the plane (the roomiest site)", "such_places_per_nm2": 5.38, "r²SCAN": {"site_without_the_guest": {"neighbours": "12 Mo at a mean 2.96 Å", "Voronoi_volume_A3": 18.0}, "guest_to_neighbours_A": {"Mo": [2.68, 2.76, 2.8, 2.83, 2.89, 3.04, 3.07, 3.13, 3.15, 3.15, 3.15]}, "guest_Voronoi_volume_A3": 18.7, "largest_move_of_the_host_A": 0.17, "guest_Bader_charge_e": -0.73, "segregation_energy_eV": -0.65}}, {"form": "in place of Mo, 2.3 Å from the plane", "such_places_per_nm2": 5.38, "r²SCAN": {"site_without_the_guest": {"neighbours": "12 Mo at a mean 2.91 Å", "Voronoi_volume_A3": 17.1}, "guest_to_neighbours_A": {"Mo": [2.66, 2.69, 2.72, 2.81, 2.87, 2.9, 2.94, 2.97, 3.08, 3.16, 3.25]}, "guest_Voronoi_volume_A3": 17.7, "largest_move_of_the_host_A": 0.11, "guest_Bader_charge_e": -0.78, "segregation_energy_eV": -0.4}}], "lowest_form": {"segregation_energy_eV": {"r²SCAN": -1.12, "PBEsol": -1.06, "RPBE": -0.99}, "agreement": "The methods agree on the sign. In r²SCAN, PBEsol and RPBE the boundary binds the guest. They span 0.13 eV, or 12% of the largest."}, "cohesion": {"method": "The cell is parted at the weakest cut that was found for the clean boundary (others may be as weak) by 13 Å of vacuum, with a dipole correction, and relaxed. The change in the work of separation is the guest's energy on the faces less that in its lowest form at the boundary (Rice and Wang's measure), so a positive one strengthens it and a negative one embrittles it. This is ideal brittle parting, with no plasticity, and it matters only as far as the guest gathers there. r²SCAN relaxed 3 of the potential's forms on the faces.", "lab_check": "This sort passed its lab check, of the sign of a guest's effect on cohesion in metals. Most of those measurements are loose, and the size of the change is unchecked.", "with_the_guest_in_its_lowest_form_on_or_just_under_either_face": {"form": "in place of Mo, in the outermost plane of a face", "r²SCAN": {"site_without_the_guest": {"neighbours": "8 Mo at a mean 2.80 Å"}, "guest_to_neighbours_A": {"Mo": [2.63, 2.74, 2.79, 2.79, 2.88, 3.03, 3.06, 3.07]}, "largest_move_of_the_host_A": 0.12, "guest_Bader_charge_e": -0.79, "change_in_work_function_eV": 0.03, "segregation_energy_eV": -1.73}, "change_in_work_of_separation_eV_per_guest": {"r²SCAN": -0.61, "PBEsol": -0.55, "RPBE": -0.71}, "at_this_coverage": {"r²SCAN": {"J_m2": -0.11, "percent_of_the_clean_work": -2.3}}, "agreement": "The methods agree on the sign. In r²SCAN, PBEsol and RPBE it lowers the work of separation of the boundary. They span 0.16 eV, or 23% of the largest."}, "with_the_guest_left_where_that_cut_finds_it": "the same form"}, "structure": {"about": "The lowest form at the boundary, relaxed in r²SCAN, in Å, from the guest outwards. The boundary is normal to z.", "cell": [[7.276, 6.806, 0.0], [-6.367, 6.806, 0.0], [0.0, 0.0, 25.746]], "atoms": "Pd 0.00 0.00 0.00; Mo -0.98 -0.17 -2.34; Mo -0.91 -0.54 2.37; Mo 0.99 2.00 1.47; Mo 1.06 -2.54 0.27; Mo 2.78 0.01 -0.02; Mo -2.78 0.00 -0.01; Mo 1.01 2.29 -1.25; Mo 1.74 -0.17 -2.29; Mo 1.82 -0.51 2.29; Mo -1.76 1.94 1.47; Mo -1.72 -2.46 0.38; Mo -1.75 2.23 -1.28; Mo -0.01 -2.58 -2.92; Mo 0.02 -2.90 3.08; Mo 0.04 1.44 3.98; Mo -0.01 1.83 -3.85; Mo 0.08 4.29 0.39; Mo -3.61 -0.53 2.35; Mo -3.68 -0.17 -2.34; Mo 3.68 1.98 1.48; Mo 3.72 -2.52 0.37; Mo 3.70 2.28 -1.30; Mo 2.73 -2.58 -2.87; Mo -2.73 -2.59 -2.90; Mo -0.88 -4.54 -1.32; Mo 0.90 -0.63 -4.71; Mo 0.95 -0.99 4.81; Mo -2.69 1.46 3.98; Mo -0.89 3.89 3.07; Mo -2.71 -2.92 3.08; Mo 2.75 -2.92 3.05; Mo 2.77 1.45 3.97; Mo 2.72 1.83 -3.85; Mo -2.73 1.85 -3.85; Mo 4.51 -0.17 -2.32; Mo 1.86 -4.54 -1.30; Mo -0.88 -4.81 1.48; Mo -4.45 -2.49 0.39; Mo -1.83 -0.63 -4.74; Mo -4.51 1.97 1.49; Mo 4.58 -0.53 2.33; Mo -0.90 4.22 -2.87; Mo -1.79 -1.00 4.84; Mo 1.84 3.89 3.10; Mo 1.82 4.22 -2.90; Mo 5.49 0.01 -0.02; Mo -5.49 0.02 -0.01; Mo 3.62 -0.63 -4.70; Mo 3.66 -0.99 4.80; Mo 0.91 -4.96 -3.87; Mo -0.93 -3.04 -5.51; Mo 1.81 -3.03 -5.50; Mo -1.83 -4.97 -3.86; Mo -0.92 1.34 -6.37; Mo -4.55 -0.62 -4.73; Mo -0.88 0.95 6.49; Mo 0.93 3.39 5.63; Mo -0.89 -3.41 5.64; Mo -4.51 -0.99 4.82; Mo 0.89 3.77 -5.50; Mo 0.94 -5.34 3.98; Mo 1.80 1.34 -6.37; Mo 0.95 6.28 2.35; Mo -6.39 -0.17 -2.34; Mo 1.85 0.95 6.49; Mo -1.80 3.40 5.63; Mo 1.84 -3.41 5.63; Mo -1.78 -5.35 3.98; Mo -1.84 3.77 -5.50; Mo -3.66 -3.04 -5.51; Mo -0.01 -1.10 -7.23; Mo -3.65 1.34 -6.37; Mo -3.61 0.95 6.50; Mo 0.03 -1.48 7.37; Mo -3.62 -3.41 5.64; Mo 0.03 5.82 4.82; Mo -0.01 6.18 -4.72; Mo 2.72 -1.10 -7.23; Mo -2.74 -1.10 -7.23; Mo 4.53 1.34 -6.37; Mo -2.70 -1.48 7.36; Mo 4.57 0.95 6.49; Mo 2.76 -1.48 7.36; Mo -0.01 -5.47 -6.37; Mo 0.02 2.92 8.15; Mo -0.02 3.29 -8.05; Mo 0.02 -5.85 6.49; Mo 0.89 -3.52 -8.05; Mo 0.89 0.85 -8.88; Mo -1.84 -3.52 -8.05; Mo -2.71 2.92 8.14; Mo 0.92 0.44 9.01; Mo 0.93 -3.89 8.14; Mo 2.74 2.91 8.15; Mo 2.71 3.29 -8.05; Mo 5.44 -1.10 -7.23; Mo -1.84 0.85 -8.89; Mo -2.75 3.29 -8.05; Mo -0.89 5.33 7.36; Mo -5.47 -1.10 -7.23; Mo -1.81 0.45 9.01; Mo -1.80 -3.89 8.15; Mo -5.43 -1.48 7.37; Mo 3.62 0.85 -8.88; Mo 3.65 0.44 9.01; Mo -0.91 -1.59 -9.79; Mo -4.57 0.85 -8.89; Mo 1.82 -1.59 -9.79; Mo -4.54 0.44 9.01; Mo -0.91 -1.93 9.98; Mo 1.82 -1.93 9.98; Mo -3.64 -1.59 -9.79; Mo -0.93 -5.96 -8.88; Mo -3.63 -1.93 9.98; Mo -0.86 2.46 10.54; Mo 4.55 -1.59 -9.79; Mo -0.92 2.83 -10.53; Mo 1.86 2.46 10.54; Mo 6.38 0.44 9.01; Mo 1.81 2.83 -10.53; Mo 0.91 5.22 -9.79; Mo 4.55 -1.93 9.98; Mo 0.91 4.87 9.98; Mo -0.01 -3.97 -10.53; Mo -0.01 0.34 -11.38; Mo 0.05 -4.35 10.54; Mo -3.59 2.46 10.54; Mo -3.65 2.83 -10.53; Mo -0.03 0.04 11.57; Mo -2.74 -3.97 -10.53; Mo 2.72 0.34 -11.38; Mo -2.74 0.34 -11.38; Mo -2.68 -4.35 10.54; Mo 2.70 0.04 11.57; Mo -2.76 0.04 11.57; Mo 5.45 0.34 -11.38; Mo -5.46 0.34 -11.38; Mo 0.87 -1.99 -12.48; Mo -1.86 -1.99 -12.48; Mo 5.43 0.04 11.57; Mo -5.49 0.04 11.57; Mo 0.93 2.30 12.86; Mo 3.60 -1.99 -12.48; Mo -1.79 2.30 12.86; Mo -0.04 4.82 -12.48; Mo -4.59 -1.99 -12.48; Mo 3.66 2.30 12.86; Mo -0.89 -4.51 12.86; Mo 1.84 -4.50 12.86"}, "run_times": ["relaxations with the learned potential PET-MAD, which propose the guest's sites, 3 runs (128 to 150 atoms): 117 to 208 s each on 16 vCPUs (AMD EPYC).", "r²SCAN relaxation, 13 runs (128 to 150 atoms): 177 to 1,860 s each on 8 vCPUs (AMD EPYC, Intel Xeon).", "r²SCAN single point, with a search for lower electronic states, in the DFT code, 7 runs (128 to 150 atoms): 340 to 1,890 s each on 16 vCPUs (AMD EPYC, AMD EPYC 9755, Intel Xeon).", "PBEsol stresses of the perfect crystal, for its lattice, in the DFT code (1 atoms): 5 s on 16 vCPUs (AMD EPYC).", "PBEsol single point, with a search for lower electronic states, in the DFT code (128 atoms): 266 s on 16 vCPUs (Intel Xeon).", "PBEsol single point, with a search for lower electronic states, in the DFT code (128 atoms): 25 s on one H200.", "RPBE stresses of the perfect crystal, for its lattice, in the DFT code (1 atoms): 4 s on 16 vCPUs (AMD EPYC).", "RPBE single point, with a search for lower electronic states, in the DFT code (128 atoms): 172 s on 16 vCPUs (AMD EPYC).", "RPBE single point, with a search for lower electronic states, in the DFT code (128 atoms): 15 s on one H200.", "r²SCAN single point, with a search for lower electronic states, in the DFT code, 2 runs (150 atoms): 36 to 58 s each on one H200.", "r²SCAN single point, with a search for lower electronic states, in the DFT code, 3 runs (150 to 151 atoms): 40 to 92 s each on one H100.", "PBEsol single point, with a search for lower electronic states, in the DFT code, 4 runs (150 atoms): 21 to 36 s each on one H100.", "RPBE single point, with a search for lower electronic states, in the DFT code, 4 runs (150 atoms): 30 to 39 s each on one H100.", "r²SCAN relaxation (150 atoms): 15 s on one H200.", "r²SCAN relaxation, 4 runs (150 to 151 atoms): 24 to 29 s each on one H100."]}